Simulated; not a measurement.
{"property": "segregation of a dopant, solute or vacancy to a planar fault", "host": "Cu", "host_structure": "fcc", "fault": "top of the slip by 1/6[1 1 -2] on (1 1 1)", "guest": "Ni on a site of Cu", "series": ["Guests on sites of Cu at the top of the slip by 1/6[1 1 -2] on (1 1 1) in fcc Cu"], "definition": "A segregation energy is that of the cell with the guest at a site, less that with it at the reference, 11.4 Å from the fault's middle. A negative one means that the fault binds the guest. The crystal has slipped by 0.53 of the vector, where its energy is highest, so a negative one lowers the barrier to slip.", "method": "r²SCAN, with plane waves and PAW, in a fixed periodic cell of 132 sites, in which the faults lie 23 Å apart and the guest 8.8 Å from its images. The learned potential PET-MAD, which knows no charge, relaxed 15 starts, with the guest or its neighbours pushed off each site. r²SCAN relaxed every atom, from each ideal site, keeping each start's symmetry, with each atomic plane's centre held sideways. The plane waves faded out smoothly about a cutoff of 480 eV, with Gaussian smearing of 0.2 eV, and energies are taken to zero width. It was relaxed on 4×4×1 k-points, and its energy is on 7×7×2. The DFT code's search for lower electronic states ran on each final structure, on the coarser mesh, and included magnetic ones. PBEsol and RPBE repeated the main sites as single points on r²SCAN's structures, at 360 and 360 eV. The structures were scaled by 0.997 for PBEsol and 1.027 for RPBE, which brings the pure host to that functional's own volume. There is no spin–orbit coupling, and no vibration or temperature. Neighbours are listed out to 3.08 Å, or to 1.22 times the nearest one's distance if that is more.", "known_errors": "These segregation energies haven't been checked against measurements. Wider or longer cells, or denser k-meshes, moved the energies of ten substitutional solutes in nonmagnetic elemental metals by 0.005 eV (5%) on average, and at most by 0.02. Larger cells weren't tried in compounds. A search with three times the starts and no symmetry changed one of 13 cases drawn at random, none of them an interstitial, by over 0.01 eV. That was Ni in TiN, by 0.06, which can leave its site in several directions. A metal's expansion is an estimate, corrected by the finer mesh's stress and a guessed stiffness, and can differ by 0.05 Å from its relaxed structure's.", "segregation_energy_on_the_site_nearest_the_fault's_middle_eV": {"r2SCAN": 0.03, "PBEsol": 0.031, "RPBE": 0.028}, "agreement": "The methods agree on the sign. They span 0.003, or 10% of their mean size.", "lowest_site_near_the_fault": {"height_ang": -5.19, "segregation_energy_eV": {"r2SCAN": -0.004, "PBEsol": -0.003, "RPBE": -0.003}}, "sites": [{"height_ang": -1.06, "segregation_energy_eV": {"r2SCAN": 0.03, "PBEsol": 0.031, "RPBE": 0.028}, "r2SCAN": {"without_the_guest": {"neighbours_ang": "2 Cu at 2.471, 9 Cu at 2.529, 1 Cu at 3.018, 1 Cu at 3.081", "bader_charge_e": 0.0}, "neighbours_ang": "2 Cu at 2.456, 9 Cu at 2.516, 1 Cu at 3.015, 1 Cu at 3.074", "move_off_the_site_ang": 0.0, "bader_charge_e": -0.08, "segregation_on_the_coarser_mesh_eV": 0.026}}, {"height_ang": -3.13, "segregation_energy_eV": {"r2SCAN": 0.0, "PBEsol": 0.001, "RPBE": 0.001}, "r2SCAN": {"without_the_guest": {"neighbours_ang": "12 Cu at 2.529", "bader_charge_e": 0.0}, "neighbours_ang": "12 Cu at 2.516", "move_off_the_site_ang": 0.0, "bader_charge_e": -0.08, "segregation_on_the_coarser_mesh_eV": 0.003}}, {"height_ang": -5.19, "segregation_energy_eV": {"r2SCAN": -0.004, "PBEsol": -0.003, "RPBE": -0.003}, "r2SCAN": {"without_the_guest": {"neighbours_ang": "12 Cu at 2.528", "bader_charge_e": 0.0}, "neighbours_ang": "12 Cu at 2.516", "move_off_the_site_ang": 0.0, "bader_charge_e": -0.08, "segregation_on_the_coarser_mesh_eV": -0.001}}, {"height_ang": -9.32, "segregation_energy_eV": {"r2SCAN": -0.001}, "r2SCAN": {"without_the_guest": {"neighbours_ang": "12 Cu at 2.528", "bader_charge_e": 0.0}, "neighbours_ang": "12 Cu at 2.516", "move_off_the_site_ang": 0.0, "bader_charge_e": -0.08, "segregation_on_the_coarser_mesh_eV": -0.002}}, {"height_ang": -11.39, "role": "the reference", "stands_at_eV": 0.0, "r2SCAN": {"without_the_guest": {"neighbours_ang": "12 Cu at 2.528", "bader_charge_e": 0.0}, "neighbours_ang": "12 Cu at 2.516", "move_off_the_site_ang": 0.0, "bader_charge_e": -0.08}}], "change_in_the_fault's_energy_for_each_percent_of_those_sites_mJ_per_m2": {"about": "It's an estimate for dilute guests spread at random, with no segregation. One part sums the energies on the 6 atomic planes of Cu nearest the fault, and is uncertain by about 0.9, from the reference alone. The other is from the fault's own stress, as each per cent changes the lattice by −0.038%, taken as alike along all axes.", "r2SCAN": 1.2, "its_parts": {"from_the_sites": 1.6, "from_the_lattice": -0.3}}, "relaxation_volume_at_the_reference_from_the_cell's_pressure_r2SCAN_ang3": -1.3, "clean_fault_r2SCAN": {"energy_mJ_per_m2": 187, "expansion_along_the_normal_ang": 0.06, "volume_for_each_site_ang3": 11.46}, "perfect_crystal_r2SCAN": {"space_group": "Fm-3m (225)", "unstrained_cell_to_which_the_indices_refer": {"a_ang": 3.576, "b_ang": 3.576, "c_ang": 3.576, "alpha": 90.0, "beta": 90.0, "gamma": 90.0}, "bulk_modulus_at_fixed_shape_and_sites_GPa": 162}, "structures_r2SCAN": {"about": "The atoms are those nearest the guest, in Å from it, with z along the fault's normal.", "cell_ang": [[7.585, -4.379, 0.0], [0.0, 8.759, 0.0], [-0.594, -0.343, 22.775]], "at_a_height_of_-1.06_ang": ["Ni 0.000 0.000 0.000", "Cu -0.594 1.109 2.109", "Cu 0.664 -1.069 2.109", "Cu -1.259 -0.727 -2.053", "Cu 1.255 2.179 0.001", "Cu 2.515 -0.003 0.001", "Cu -0.001 1.452 -2.055", "Cu 1.257 -0.727 -2.055", "Cu -1.260 -2.180 0.002", "Cu 1.257 -2.180 0.001", "Cu -2.517 -0.001 0.002", "Cu -1.260 2.179 0.001", "Cu -1.858 -1.073 2.119", "Cu 1.930 1.114 2.117", "Cu 2.528 1.459 -2.063", "Cu -0.002 -2.921 -2.063", "Cu -2.530 1.459 -2.063", "Cu -0.594 -3.262 2.121", "Cu -3.122 1.116 2.121", "Cu 3.196 -1.074 2.121", "Cu 0.667 3.305 2.121", "Cu -0.595 -0.344 4.183", "Cu -1.859 3.306 2.120", "Cu 1.933 -3.263 2.120", "Cu 3.789 2.188 0.003", "Cu -1.266 0.729 -4.126", "Cu -0.002 -1.460 -4.126", "Cu 1.263 0.729 -4.126", "Cu 3.789 -0.730 -2.063", "Cu -1.266 3.646 -2.062"], "at_the_reference": ["Ni 0.000 0.000 0.000", "Cu -1.258 -0.726 -2.054", "Cu -1.258 0.726 2.054", "Cu 0.000 1.453 -2.054", "Cu 1.258 2.179 0.000", "Cu 0.000 -1.453 2.054", "Cu 1.258 -0.726 -2.054", "Cu 2.516 0.000 0.000", "Cu 1.258 0.726 2.054", "Cu -1.258 -2.179 0.000", "Cu 1.258 -2.179 0.000", "Cu -2.516 0.000 0.000", "Cu -1.258 2.179 0.000", "Cu -2.530 -1.461 2.064", "Cu 2.530 1.461 -2.064", "Cu 2.530 -1.460 2.064", "Cu 0.000 -2.921 -2.064", "Cu 0.000 2.921 2.064", "Cu -2.530 1.460 -2.064", "Cu -1.264 -0.730 4.126", "Cu 0.000 1.460 4.126", "Cu -1.264 0.730 -4.126", "Cu 1.264 -0.730 4.126", "Cu 0.000 -1.460 -4.126", "Cu 1.264 0.730 -4.126", "Cu 3.791 -0.729 -2.063", "Cu -2.526 2.919 2.063", "Cu -1.264 3.647 -2.063", "Cu -1.264 -3.647 2.063", "Cu 1.264 3.647 -2.063"]}, "run_times": ["r²SCAN relaxation of the perfect crystal, in the DFT code (1 atoms): 12 s on 8 vCPUs (AMD EPYC).", "r²SCAN single points of the perfect crystal, in the DFT code (11 atoms): 170 s on 8 vCPUs (AMD EPYC).", "r²SCAN relaxations and single points along a slip, in the DFT code, 2 runs (11 atoms): 108 to 1,056 s each on 16 vCPUs (AMD EPYC).", "a search of a guest's sites and forms on the learned potential PET-MAD (132 atoms): 42 s on 16 vCPUs (Intel Xeon).", "r²SCAN runs of the wide cell without a guest, in the DFT code, 2 runs (132 atoms): 109 to 477 s each on 16 vCPUs (AMD EPYC).", "r²SCAN relaxation and single point of a guest at one site, in the DFT code, 5 runs (132 atoms): 897 to 2,107 s each on 16 vCPUs (AMD EPYC).", "PBEsol search for the perfect crystal's volume, in the DFT code (1 atoms): 4 s on 8 vCPUs (AMD EPYC).", "PBEsol single points on r²SCAN's structures, in the DFT code, 4 runs (132 atoms): 345 to 647 s each on 16 vCPUs (AMD EPYC).", "RPBE search for the perfect crystal's volume, in the DFT code (1 atoms): 6 s on 8 vCPUs (AMD EPYC).", "RPBE single points on r²SCAN's structures, in the DFT code, 4 runs (132 atoms): 442 to 647 s each on 16 vCPUs (AMD EPYC)."]}